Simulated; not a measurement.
{"formula": "FrK5I6", "space_group": "C2/m", "property": "Bader charges", "method": {"name": "r²SCAN+rVV10, with Bader's analysis of the density", "program": "our DFT code", "known_error": "In our tests on over 100 crystals, our DFT code's and VASP's mean charges of an element differed by 0.01 e in the median, and by about 0.3 e at most, in perchlorates, where our DFT code's match a calculation with all the electrons."}, "notes": ["A Bader charge is not an oxidation state: in a salt it's usually smaller, and in an alloy it also counts how the atoms share the space.", "Our own script averages the atoms' charges, and gives any maximum of the density on a bond between two like atoms of a non-metal or metalloid to those atoms.", "The values leave out spin–orbit coupling.", "The remaining notes are on the crystal's structure and ground state.", "Nearly all the compounds of Fr from which the hull is built are copies of like elements' compounds, so a missing competing phase is likelier than usual.", "The gap of a halide in r²SCAN+rVV10 is typically 25 to 35% too narrow, by our tests.", "With spin–orbit coupling a gap in r²SCAN+rVV10 is usually too narrow, so it needn't be nearer the real one than the gap without."], "values": {"mean_charges_e": {"Fr": 0.8, "K": 0.83, "I": -0.83}, "mean_basin_volumes_Å3": {"Fr": 45.0, "K": 23.6, "I": 63.7}}, "structure": {"cell": {"a": 8.779, "b": 15.186, "c": 8.76, "beta": 109.63}, "sites": [["Fr", "2a", 0, 0, 0], ["K", "2d", 0, 0.5, 0.5], ["K", "4g", 0, 0.3317, 0], ["K", "4h", 0, 0.1607, 0.5], ["I", "4i", 0.2664, 0, 0.7408], ["I", "8j", 0.2357, 0.3236, 0.7385]], "relaxed_in": "r²SCAN+rVV10", "starting_structure": "a guess, made by putting other elements into another crystal's structure, with its cell estimated from like compounds, by learned potentials and a fit to DFT's volumes"}, "ground_state": {"method": "r²SCAN+rVV10", "program": "our DFT code", "energy_above_hull_meV_per_atom": 23, "magnetic_order": "none"}, "run_times": {"this_property": ["Our DFT code, r²SCAN+rVV10 single point with Bader charges (12 atoms, 80 k-points): 21 s on 16 vCPUs (Intel Xeon)."]}}